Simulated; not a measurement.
{"formula": "Fr2Cd2S3", "space_group": "C2/m", "property": "band gap", "method": {"name": "HSE06, without phonons or spin–orbit coupling, but for the values that name the coupling", "program": "dft", "known_error": "In our tests on 150 semiconductors to which it gave 1 to 4 eV, HSE06 missed the measured gap by 0.3 eV on average, and was up to about 1 eV too narrow in ionic ones."}, "notes": ["The change that spin–orbit coupling makes to the gap is from HSE06 made self-consistent with it.", "The remaining notes are on the crystal's structure and ground state.", "Nearly all the compounds of Fr from which the hull is built are copies of like elements' compounds, so a missing competing phase is likelier than usual."], "structure": {"cell": {"a": 14.15, "b": 4.277, "c": 8.884, "beta": 124.4}, "sites": [["Fr", "4i", 0.4307, 0, 0.6497], ["Cd", "4i", 0.1965, 0, 0.0753], ["S", "2a", 0, 0, 0], ["S", "4i", 0.1861, 0, 0.7662]], "relaxed_in": "r²SCAN+rVV10", "starting_structure": "a guess, made by putting other elements into another crystal's structure, with its cell estimated from like compounds, by learned potentials and a fit to DFT's volumes"}, "values": {"band_gap_eV": 2.24, "gap_type": "direct", "valence_top_at": "Γ", "conduction_bottom_at": "Γ", "least_direct_gap_eV": 2.24, "band_gap_with_spin_orbit_eV": 2.2, "least_direct_gap_with_spin_orbit_eV": 2.2}, "ground_state": {"method": "r²SCAN+rVV10", "program": "dft", "energy_above_hull_meV_per_atom": 30, "band_gap_eV": 1.66, "band_gap_with_spin_orbit_eV": 1.64, "magnetic_order": "none"}, "run_times": {"this_property": ["HSE06 single point with band energies (7 atoms, 54 k-points, bands at 3 k-points): 24 s on 16 vCPUs (Intel Xeon).", "HSE06 single point (7 atoms, 24 k-points): 20 s on 16 vCPUs (Intel Xeon).", "HSE06+SOC single point (7 atoms, 24 k-points): 3.6 min on 32 vCPUs (Intel Xeon).", "Together these used 2.1 vCPU-hours."]}}